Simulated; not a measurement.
{"series": "Adsorption of the hydrides of C, N, O and F on Ge(100)-(2×1), with one H on each dimer atom", "what_changes": "the element", "about": "These values are gathered from the members' own records, and the series may have further members that aren't given here. A pair of members is compared in the methods that have both. The methods disagree on it if two put it in opposite orders, each by more than any stated margin, and it's otherwise too close to tell if one is within that margin. Signs are counted likewise. A percentage is null where the mean size is within the margin. Agreement between methods doesn't show that they're right.", "quantities": [{"quantity": "adsorption energy, in eV", "methods_and_checks": ["Plane-wave PAW DFT, with one adsorbate in a periodic slab's cell. A learned potential proposed the poses, r²SCAN+rVV10 relaxed the best, and the other functionals took its lowest structure, which they relaxed again on metals and left as it was elsewhere, so another form may be lower in them. Each value is for the lowest structure found in which the adsorbate stays whole, counted from the clean slab and the free adsorbate, and is negative for binding. A member that reacted in every start, or in effect in its lowest structure, is missing. Reactions weren't searched for and no barrier was calculated, so a member with no remark on a lower product may be only metastable too. Members can also differ in their cell, as each one's coverage shows, and unlike surfaces in their slab's thickness and in how fully they're ended."], "members": [{"member": "CH4", "note": "0.8 per nm²; no bond to the surface; its class is unchecked against measurements", "r²SCAN+rVV10": -0.13, "rev-vdW-DF2": -0.12, "RPBE-D3": -0.14, "HSE06-D3": -0.18, "ωB97M-V": -0.17}, {"member": "NH3", "note": "0.8 per nm²; no bond to the surface; its class is unchecked against measurements", "r²SCAN+rVV10": -0.27, "rev-vdW-DF2": -0.23, "RPBE-D3": -0.24, "HSE06-D3": -0.28, "ωB97M-V": -0.32}, {"member": "H2O", "note": "0.8 per nm²; no bond to the surface; its class is unchecked against measurements", "r²SCAN+rVV10": -0.26, "rev-vdW-DF2": -0.21, "RPBE-D3": -0.21, "HSE06-D3": -0.24, "ωB97M-V": -0.27}, {"member": "HF", "note": "0.8 per nm²; no bond to the surface; its class is unchecked against measurements", "r²SCAN+rVV10": -0.24, "rev-vdW-DF2": -0.19, "RPBE-D3": -0.17, "HSE06-D3": -0.2, "ωB97M-V": -0.22}], "agreement": {"margin": 0.05, "all methods": {"on_each_member's_sign": {"agree": 4, "disagree": 0}, "on_each_pair's_order": {"agree": 2, "disagree": 0, "too_close_to_tell": 4}}, "rev-vdW-DF2 against r²SCAN+rVV10": {"on_each_member's_sign": {"agree": 4, "disagree": 0}, "on_each_pair's_order": {"agree": 3, "disagree": 0, "too_close_to_tell": 3}, "mean_difference": 0.0375, "mean_absolute_difference_as_percent_of_the_mean_size": 16.7, "mean_absolute_difference_in_changes_between_members_as_percent_of_their_mean_size": 29.5}, "RPBE-D3 against r²SCAN+rVV10": {"on_each_member's_sign": {"agree": 4, "disagree": 0}, "on_each_pair's_order": {"agree": 2, "disagree": 0, "too_close_to_tell": 4}, "mean_difference": 0.035, "mean_absolute_difference_as_percent_of_the_mean_size": 17.8, "mean_absolute_difference_in_changes_between_members_as_percent_of_their_mean_size": 59.1}, "HSE06-D3 against r²SCAN+rVV10": {"on_each_member's_sign": {"agree": 4, "disagree": 0}, "on_each_pair's_order": {"agree": 2, "disagree": 0, "too_close_to_tell": 4}, "mean_difference": 0.0, "mean_absolute_difference_as_percent_of_the_mean_size": 13.3, "mean_absolute_difference_in_changes_between_members_as_percent_of_their_mean_size": 68.2}, "ωB97M-V against r²SCAN+rVV10": {"on_each_member's_sign": {"agree": 4, "disagree": 0}, "on_each_pair's_order": {"agree": 2, "disagree": 0, "too_close_to_tell": 4}, "mean_difference": -0.02, "mean_absolute_difference_as_percent_of_the_mean_size": 13.3, "mean_absolute_difference_in_changes_between_members_as_percent_of_their_mean_size": 54.5}}}]}